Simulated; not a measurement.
{"formula": "K8P2Po", "space_group": "Immm", "property": "effective masses", "method": {"name": "r²SCAN+rVV10 without spin–orbit coupling or phonons, as the bare bands' conductivity masses, averaged over each edge's carriers at 300 K", "program": "The DFT code and BoltzTraP2 26.3.1"}, "notes": ["A carrier's mass is the harmonic mean over directions.", "The distance to the next band is the least at one k-point, among the states within 0.1 eV of the edge.", "Coordinates of k are in the reciprocal axes of the conventional cell.", "The remaining notes are on the crystal's structure and ground state.", "Nearly all the compounds of Po from which the hull is built are copies of like elements' compounds, so a missing competing phase is likelier than usual."], "caution": "Some of these results are doubtful; see the notes after them.", "values": {"electron_mass_mₑ": 0.22, "electron_masses_by_direction_mₑ": {"along b": 0.21, "along a": 0.22, "along c": 0.22}, "electron_density_of_states_mass_mₑ": 0.21, "effective_density_of_conduction_states_at_300_K_per_cm3": 2.4e+18, "conduction_bottom_at": "Γ", "distance_to_the_next_conduction_band_eV": 1.15, "hole_mass_mₑ": 5.4, "hole_masses_by_direction_mₑ": {"along a": 2.2, "along c": 17, "along b": 18}, "hole_density_of_states_mass_mₑ": 14, "effective_density_of_valence_states_at_300_K_per_cm3": 1.4e+21, "valence_top_at": "near k = (0.35, 0, 1)", "distance_to_the_next_valence_band_eV": 0.0}, "structure": {"cell": {"a": 5.444, "b": 8.374, "c": 16.658}, "sites": [["K", "4g", 0, 0.304, 0], ["K", "4i", 0, 0, 0.1691], ["K", "8l", 0, 0.2223, 0.3361], ["P", "4j", 0.5, 0, 0.3177], ["Po", "2b", 0, 0.5, 0.5]], "relaxed_in": "r²SCAN+rVV10", "starting_structure": "a guess, made by putting other elements into another crystal's structure, with its cell estimated from like compounds, by learned potentials and a fit to DFT's volumes"}, "ground_state": {"method": "r²SCAN+rVV10", "program": "dft", "energy_above_hull_meV_per_atom": 9, "magnetic_order": "none"}, "notes_on_the_results": {"notes": ["The valence band comes within 0.02 eV of its top at Γ too.", "HSE06 puts a band edge in another valley, so the masses may differ from these.", "The remaining notes are on the crystal's structure and ground state.", "Spin–orbit coupling narrows the gap in r²SCAN+rVV10 little, if at all. In our tests on such compounds of Pb, Bi or Po, that gap was typically 20 to 30% narrower than HSE06's, which may itself be too wide."], "on_the_method": {"known_error": "We have no test on bands as narrow as its holes', whose masses depend strongly on the functional, and whose real carriers often hop as small polarons, while in our tests the electrons' masses of 12 semiconductors were 8% off HSE06's."}}, "run_times": {"this_property": ["r²SCAN+rVV10 single point with band energies, 6 runs (11 atoms, 60 k-points): from 11 s (bands at 30 k-points) to 63 s (bands at 320 k-points) on 16 vCPUs (Intel Xeon), summing to 3.3 min.", "r²SCAN+rVV10 single point with band energies (11 atoms, 60 k-points, bands at 1 k-point): 41 s on 4 vCPUs (Intel Xeon).", "BoltzTraP2, band interpolation and Boltzmann transport (11 atoms, 6 bands, 509 irreducible k-points): 10 s on 4 vCPUs (AMD EPYC).", "Together these used 56 vCPU-minutes."]}}